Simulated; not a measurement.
{"series": "Wet etching by water, helped by H₃PO₄, with 3 further water molecules: Si–H, with OH or F on the centre", "what_changes": "the number of F groups on the centre", "about": "These values are gathered from the members' own records, and the series may have further members that aren't given here. A pair of members is compared in the methods that have both. The methods disagree on it if two put it in opposite orders, each by more than any stated margin, and it's otherwise too close to tell if one is within that margin. Signs are counted likewise. A percentage is null where the mean size is within the margin. Agreement between methods doesn't show that they're right.", "quantities": [{"quantity": "the free-energy barrier at 25 °C, in kJ/mol, as the largest rise from the separate reactants, their complex or an intermediate", "methods_and_checks": ["Each cluster is a free molecule, whose name gives the bond that breaks after a dash, or as atoms 1 and 2 of its SMILES, and one step's rate isn't a film's etch rate. The functionals' values are def2-TZVPD single points by PySCF 2.15.1, in SMD water unless another continuum is named, on B3LYP-D4's structures, which a learned potential proposed, and with B3LYP-D4's vibrations. Any CCSD(T) is Psi4 1.11's DLPNO, with MP2's correction to the basis limit and ωB97M-V's solvation. The separate reactants are the cluster alone, and the etchant with its waters, each at 1 mol/L but for water, which is pure. Every method's barrier is along the path whose top is the lowest found by ωB97M-V, though it may start from a minimum beside that path, and every method's highest free energy is on that same path, which needn't be the lowest by the other methods. These calculations missed their check against measurements. ωB97M-V's barriers are 13 kJ/mol (17%) off on average for molecules in water, and order 49 of 53 clearly different pairs rightly, but its differences are about as far off as the measured ones are large. Against films' etch rates it's 27 kJ/mol (30%) off for Si, Ge and their compounds, and 44 (54%) too low for metals' oxides. It orders only 24 of 35 clear pairs of films rightly, and wrongly makes nitride faster than silica in dilute HF, and Ge slower than Si in H₂O₂.", "Water's own path also runs in such a bath, so a barrier above water's doesn't mean that this etchant slows the step."], "members": [{"member": "Si(OH)₃–H", "note": "Associative.", "ωB97M-V": 105.2, "PBE0-D3(BJ)": 93.0, "r²SCAN-D4": 79.9, "LC-ωPBE-D3(BJ)": 100.6, "ωB97M-V in C-PCM": 109.4}, {"member": "SiF₃–H", "note": "Associative.", "ωB97M-V": 72.8, "PBE0-D3(BJ)": 63.9, "r²SCAN-D4": 59.6, "LC-ωPBE-D3(BJ)": 68.5, "ωB97M-V in C-PCM": 70.9}], "agreement": {"margin": 4.0, "all methods": {"on_each_member's_sign": {"agree": 2, "disagree": 0}, "on_each_pair's_order": {"agree": 1, "disagree": 0}}, "PBE0-D3(BJ) against ωB97M-V": {"on_each_member's_sign": {"agree": 2, "disagree": 0}, "on_each_pair's_order": {"agree": 1, "disagree": 0}, "mean_difference": -10.6, "mean_absolute_difference_as_percent_of_the_mean_size": 11.9, "mean_absolute_difference_in_changes_between_members_as_percent_of_their_mean_size": 10.2}, "r²SCAN-D4 against ωB97M-V": {"on_each_member's_sign": {"agree": 2, "disagree": 0}, "on_each_pair's_order": {"agree": 1, "disagree": 0}, "mean_difference": -19.2, "mean_absolute_difference_as_percent_of_the_mean_size": 21.6, "mean_absolute_difference_in_changes_between_members_as_percent_of_their_mean_size": 37.3}, "LC-ωPBE-D3(BJ) against ωB97M-V": {"on_each_member's_sign": {"agree": 2, "disagree": 0}, "on_each_pair's_order": {"agree": 1, "disagree": 0}, "mean_difference": -4.45, "mean_absolute_difference_as_percent_of_the_mean_size": 5.0, "mean_absolute_difference_in_changes_between_members_as_percent_of_their_mean_size": 0.9}, "ωB97M-V in C-PCM against ωB97M-V": {"on_each_member's_sign": {"agree": 2, "disagree": 0}, "on_each_pair's_order": {"agree": 1, "disagree": 0}, "mean_difference": 1.15, "mean_absolute_difference_as_percent_of_the_mean_size": 3.4, "mean_absolute_difference_in_changes_between_members_as_percent_of_their_mean_size": 18.8}}}, {"quantity": "the path's highest free energy above the separate reactants at 25 °C, in kJ/mol", "methods_and_checks": ["Each cluster is a free molecule, whose name gives the bond that breaks after a dash, or as atoms 1 and 2 of its SMILES, and one step's rate isn't a film's etch rate. The functionals' values are def2-TZVPD single points by PySCF 2.15.1, in SMD water unless another continuum is named, on B3LYP-D4's structures, which a learned potential proposed, and with B3LYP-D4's vibrations. Any CCSD(T) is Psi4 1.11's DLPNO, with MP2's correction to the basis limit and ωB97M-V's solvation. The separate reactants are the cluster alone, and the etchant with its waters, each at 1 mol/L but for water, which is pure. Every method's barrier is along the path whose top is the lowest found by ωB97M-V, though it may start from a minimum beside that path, and every method's highest free energy is on that same path, which needn't be the lowest by the other methods. These calculations missed their check against measurements. ωB97M-V's barriers are 13 kJ/mol (17%) off on average for molecules in water, and order 49 of 53 clearly different pairs rightly, but its differences are about as far off as the measured ones are large. Against films' etch rates it's 27 kJ/mol (30%) off for Si, Ge and their compounds, and 44 (54%) too low for metals' oxides. It orders only 24 of 35 clear pairs of films rightly, and wrongly makes nitride faster than silica in dilute HF, and Ge slower than Si in H₂O₂.", "Water's own path also runs in such a bath, so a barrier above water's doesn't mean that this etchant slows the step."], "members": [{"member": "Si(OH)₃–H", "ωB97M-V": 105.2, "PBE0-D3(BJ)": 93.0, "r²SCAN-D4": 79.9, "LC-ωPBE-D3(BJ)": 100.6, "ωB97M-V in C-PCM": 109.4}, {"member": "SiF₃–H", "ωB97M-V": 72.8, "PBE0-D3(BJ)": 63.9, "r²SCAN-D4": 55.3, "LC-ωPBE-D3(BJ)": 68.5, "ωB97M-V in C-PCM": 70.9}], "agreement": {"margin": 4.0, "all methods": {"on_each_member's_sign": {"agree": 2, "disagree": 0}, "on_each_pair's_order": {"agree": 1, "disagree": 0}}, "PBE0-D3(BJ) against ωB97M-V": {"on_each_member's_sign": {"agree": 2, "disagree": 0}, "on_each_pair's_order": {"agree": 1, "disagree": 0}, "mean_difference": -10.6, "mean_absolute_difference_as_percent_of_the_mean_size": 11.9, "mean_absolute_difference_in_changes_between_members_as_percent_of_their_mean_size": 10.2}, "r²SCAN-D4 against ωB97M-V": {"on_each_member's_sign": {"agree": 2, "disagree": 0}, "on_each_pair's_order": {"agree": 1, "disagree": 0}, "mean_difference": -21.4, "mean_absolute_difference_as_percent_of_the_mean_size": 24.0, "mean_absolute_difference_in_changes_between_members_as_percent_of_their_mean_size": 24.1}, "LC-ωPBE-D3(BJ) against ωB97M-V": {"on_each_member's_sign": {"agree": 2, "disagree": 0}, "on_each_pair's_order": {"agree": 1, "disagree": 0}, "mean_difference": -4.45, "mean_absolute_difference_as_percent_of_the_mean_size": 5.0, "mean_absolute_difference_in_changes_between_members_as_percent_of_their_mean_size": 0.9}, "ωB97M-V in C-PCM against ωB97M-V": {"on_each_member's_sign": {"agree": 2, "disagree": 0}, "on_each_pair's_order": {"agree": 1, "disagree": 0}, "mean_difference": 1.15, "mean_absolute_difference_as_percent_of_the_mean_size": 3.4, "mean_absolute_difference_in_changes_between_members_as_percent_of_their_mean_size": 18.8}}}]}